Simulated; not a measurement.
{"material": "Pm-3m AuZn(111) on P6₃/mmc MoSe₂(0001)", "family": "metals on semiconductors and insulators", "design": {"substrate": "MoSe2", "film": "AuZn", "fit": 1}, "method": "One abrupt interface between two stoichiometric slabs in vacuum, at 0 K, with the film strained to the substrate. Indices are on the axes of each space group's standard setting. Each crystal was relaxed beforehand in r²SCAN+rVV10 in VASP. The learned potential PET-MAD ranked its faces and endings, and with D3 chose the arrangement, and but for magnetic metals and some other magnets set the film's thinning and inner displacements and each slab's far face, which DFT holds as they are. r²SCAN+rVV10 in our DFT code (PAW, 480 eV, dipole correction) relaxed up to 6 Å on each side of the interface, and the same atoms of each slab alone, for up to three pairs of endings. The values are those of the pair with the highest work of separation less the cost of its two cuts, which is the potential's less what the bare slabs gain in DFT. Band edges are those of the unstrained bulk crystals in HSE06, plus any spin–orbit shift from r²SCAN in VASP, lined up by the atoms' potentials in each slab's middle, and followed to the interface along any field there.", "check_against_measurements": {"summary": "The barriers were compared with published measurements on 249 pairs, whatever face was measured and with a pair's two barriers related by its measured gap, and were 0.45 eV off for electrons and 0.53 for holes (root mean square), with the largest misses on wide gaps. Their differences between two substrates under one metal beat predicting none, though for electrons only narrowly without the gaps of over 5 eV, but those between two metals on one substrate didn't: they were 0.44 eV off against 0.38, though 70% of those measured at 0.2 eV or more had the right sign. The works were compared with those of 62 pairs, mostly from liquid drops on ceramics or glass and then raised by 28% (the median by which the solid metals' calculated surface energies exceed their liquids' measured surface tensions), and were 0.76 J/m² too high on average, most of all on nitrides, SiC and diamond, and their differences were worse than predicting none (1.04 against 0.54 J/m²). The dipole is unchecked. Where two metals' barriers were calculated to differ by 0.65 eV or more, the measured difference was typically a third of that, so a ranking of metals is the calculation's, and may not hold in real contacts. The 25 electron barriers that were calculated at 0.6 eV or less, with 1.5 eV or more for holes, were 0.5 eV too low on average. About a fifth of the library was added after this comparison: most of its magnets, ordered alloys and semimetals, every crystal of over 24 atoms, and those with Pr, Nd or a noble gas. Eleven electron barriers with those metals, seven of them Cr's, were then 0.77 eV off, or 0.43 without Cr on BN, which was 2.2 eV too low. Three more were stopped unfinished.", "properties": {"electron barrier": {"bar": "missed, with an error in a change of substrate of 0.63 eV, against a bar of 0.40 and 1.31 for predicting no change", "least_change_taken_as_resolved": "0.65 eV"}, "hole barrier": {"bar": "missed, with an error in a change of substrate of 0.80 eV, against a bar of 0.40 and 1.71 for predicting no change", "least_change_taken_as_resolved": "0.8 eV"}}, "failed": {"a barrier's change between two metals on one substrate": "an error of 0.44 eV, against a bar of 0.40 and 0.38 for predicting no change", "work of separation": "an error in a change of 1.04 J/m², against a bar of 0.45 and 0.54 for predicting no change"}}, "known_limit": "Against measurements of liquid metals on crystals with a gap, this method's works of separation did worse than predicting no change. They are those of ideal, clean faces, and can be many times the measured ones, above all on diamond, SiC and nitrides.", "warnings": ["Nothing tests how far the two crystals would react in time, or whether this interface could be grown. Other faces, endings or oxygen contents can give very different values."], "substrate": {"formula": "MoSe2", "space_group": "P6_3/mmc", "lattice_lengths_A": [3.31, 3.31, 13.126], "face": "(0001)", "cells_in_the_ending": 1, "outer_planes_before_relaxing": "Se, Mo at 1.7 Å", "on_the_relaxed_bare_face": "each element's outermost atom lies at a depth of 0.0 Å for Se and 1.7 Å for Mo", "hse06_gap_eV": 1.4, "r2scan_rvv10_gap_without_spin_orbit_coupling_eV": 1.0, "spin_orbit_coupling_included": true, "bare_ionisation_energy_eV": 5.4, "bare_electron_affinity_eV": 4.0}, "film": {"formula": "AuZn", "space_group": "Pm-3m", "lattice_lengths_A": [3.14, 3.14, 3.14], "face": "(111)", "cells_in_the_ending": 1, "outer_planes_before_relaxing": "Au, Zn at 0.9 Å, Au at 1.8 Å, Zn at 2.7 Å", "on_the_relaxed_bare_face": "each element's outermost atom lies at a depth of 0.0 Å for Au and 0.4 Å for Zn", "note": "The lattice lengths are the unstrained crystal's, and the bare levels the strained film's.", "bare_work_function_eV": 4.58}, "fit": "4 cells of AuZn(111) on 7 of MoSe₂(0001), with [01-1] along [5-4-10], in 66.4 Å² and 140 atoms; the film is strained by −1.4% and −1.4% in the plane and +1.7% along its normal", "values": {"electron_barrier_eV": 0.51, "hole_barrier_eV": 0.89, "work_of_separation_J_per_m2": 0.67, "shortest_distance_across_A": 2.74, "interface_dipole_eV": 0.07}, "standard_errors": {"work_of_separation_J_per_m2": 0.01, "interface_dipole_eV": 0.07, "shortest_distance_across_A": 0.08}, "definitions": {"electron_barrier_eV": "The substrate's conduction edge less the Fermi level.", "hole_barrier_eV": "The Fermi level less the substrate's valence edge.", "work_of_separation_J_per_m2": "The energy to part the interface into two relaxed slabs, with the film still strained.", "shortest_distance_across_A": "The shortest distance between an atom of the substrate and one of the film.", "interface_dipole_eV": "How far joining raises the film's levels against the substrate's, from where a common vacuum level puts them.", "standard_errors": "Rough allowances for tied endings, a field in a slab, charge in r²SCAN's bands or a semimetal's gap on the k-mesh. They aren't statistical, and leave out the method's own error."}, "search": ["the learned potential PET-MAD, with D3's dispersion, relaxed 32 placings of 2 pairs of endings, and has a work of separation of 0.78 J/m² for this one", "MoSe₂ ends, before relaxing and in one cell of its face, in Se, Mo at 1.7 Å", "AuZn ends, before relaxing and in one cell of its face, in Au, Zn at 0.9 Å, Au at 1.8 Å, Zn at 2.7 Å"], "other_endings": ["in the same DFT with AuZn ending in Zn, Au at 0.9 Å, Zn at 1.8 Å, Au at 2.7 Å, which ranks 0.01 J/m² behind: electron barrier 0.52 eV, hole barrier 0.89 eV, dipole −0.07 eV and work of separation 0.65 J/m², with a bare work function of 4.44 eV for AuZn and Zn–Se nearest across (its joined cell's furthest atom, of Au, moved 0.28 Å)", "another pair of endings ties with the first, in this ranking or in the potential's alone, so its values could have come first"], "bonding": "shortest distance across 2.74 Å (Au–Se, the film's atom first); contacts within 1.17 times their covalent radii and 0.7 Å of both atoms' shortest: Au–Se 4.5 per nm² at 2.74–2.82 Å, Zn–Se 1.5 per nm² at 2.82 Å", "structure": {"cell_A": [[-1.655, 8.6, 0.0], [-6.62, -5.733, 0.0], [0.0, 0.0, 50.4]], "symbols": "Se Mo Se Se Mo Se Se Mo Se Se Mo Se Se Mo Se Se Mo Se Se Mo Se Se Mo Se Se Mo Se Se Mo Se Se Mo Se Se Mo Se Se Mo Se Se Mo Se Se Mo Se Se Mo Se Se Mo Se Se Mo Se Se Mo Se Se Mo Se Se Mo Se Se Mo Se Se Mo Se Se Mo Se Se Mo Se Se Mo Se Se Mo Se Se Mo Se Zn Au Zn Au Zn Au Zn Au Zn Au Zn Au Zn Au Zn Au Zn Au Zn Au Zn Au Zn Au Zn Au Zn Au Zn Au Zn Au Zn Au Zn Au Zn Au Zn Au Zn Au Zn Au Zn Au Zn Au Zn Au Zn Au Zn Au Zn Au", "substrate_atoms": 84, "positions_from_the_learned_potential_A": [[-3.31, -1.91, 6.63], [-4.96, -0.96, 8.28], [-3.31, -1.91, 9.93], [-4.96, -0.96, 13.22], [-3.31, -1.91, 14.88], [-4.96, -0.96, 16.54], [-3.31, -1.91, 19.78], [-4.96, -0.96, 21.44], [-3.31, -1.91, 23.1], [-4.95, -0.93, 26.38], [-3.28, -1.89, 28.03], [-4.92, -0.94, 29.69], [-4.96, 0.96, 6.63], [-6.62, 1.91, 8.28], [-4.96, 0.95, 9.93], [-6.62, 1.91, 13.22], [-4.96, 0.96, 14.88], [-6.62, 1.91, 16.54], [-4.96, 0.96, 19.78], [-6.62, 1.91, 21.44], [-4.96, 0.96, 23.1], [-6.59, 1.93, 26.4], [-4.94, 0.97, 28.06], [-6.59, 1.94, 29.69], [-1.65, 0.96, 6.63], [-3.31, 1.91, 8.28], [-1.65, 0.95, 9.93], [-3.31, 1.91, 13.22], [-1.66, 0.96, 14.88], [-3.31, 1.91, 16.54], [-1.66, 0.96, 19.78], [-3.31, 1.91, 21.44], [-1.66, 0.96, 23.1], [-3.28, 1.94, 26.4], [-1.64, 0.97, 28.06], [-3.3, 1.95, 29.7], [-3.31, 3.82, 6.63], [-4.96, 4.78, 8.28], [-3.31, 3.82, 9.93], [-4.96, 4.78, 13.22], [-3.31, 3.82, 14.88], [-4.96, 4.78, 16.54], [-3.31, 3.82, 19.78], [-4.96, 4.78, 21.44], [-3.31, 3.82, 23.1], [-4.93, 4.79, 26.38], [-3.28, 3.85, 28.06], [-4.93, 4.82, 29.69], [-6.62, 3.82, 6.63], [-6.62, -3.82, 8.28], [-6.62, 3.82, 9.93], [-6.62, -3.82, 13.22], [-6.62, 3.82, 14.88], [-6.62, -3.82, 16.54], [-6.62, 3.82, 19.78], [-6.62, -3.82, 21.44], [-6.62, 3.82, 23.1], [-6.6, -3.8, 26.4], [-6.58, 3.85, 28.05], [-6.59, -3.82, 29.7], [-6.62, -1.91, 6.63], [-1.65, 4.78, 8.28], [-6.62, -1.91, 9.93], [-1.66, 4.78, 13.22], [-6.62, -1.91, 14.88], [-1.66, 4.78, 16.54], [-6.62, -1.91, 19.78], [-1.66, 4.78, 21.44], [-6.62, -1.91, 23.1], [-1.62, 4.8, 26.4], [-6.59, -1.89, 28.06], [-1.61, 4.81, 29.7], [-1.65, 6.69, 6.63], [-1.65, -0.96, 8.28], [-1.65, 6.69, 9.93], [-1.66, -0.96, 13.22], [-1.66, 6.69, 14.88], [-1.66, -0.96, 16.54], [-1.66, 6.69, 19.78], [-1.66, -0.96, 21.44], [-1.66, 6.69, 23.1], [-1.62, -0.93, 26.38], [-1.63, 6.72, 28.06], [-1.64, -0.94, 29.69], [-6.52, 2.02, 43.77], [-7.34, -0.36, 43.17], [-2.38, 7.28, 42.33], [-6.51, 2.03, 41.09], [-7.34, -0.36, 40.33], [-2.38, 7.28, 39.4], [-6.52, 2.03, 38.46], [-7.34, -0.36, 37.53], [-2.39, 7.28, 36.59], [-6.52, 2.02, 35.72], [-7.35, -0.34, 34.86], [-2.29, 7.29, 33.71], [-6.54, 2.0, 32.45], [-7.41, -0.47, 32.27], [-2.38, 0.59, 43.77], [-3.21, -1.8, 43.17], [-4.86, 0.12, 42.33], [-2.38, 0.59, 41.09], [-3.21, -1.79, 40.33], [-4.86, 0.12, 39.4], [-2.38, 0.6, 38.46], [-3.21, -1.79, 37.53], [-4.86, 0.12, 36.58], [-2.38, 0.6, 35.73], [-3.22, -1.8, 34.88], [-4.95, 0.17, 33.71], [-2.4, 0.54, 32.99], [-3.22, -1.82, 32.32], [-5.69, -2.27, 43.77], [-6.52, -4.66, 43.17], [-1.55, 2.98, 42.33], [-5.69, -2.27, 41.09], [-6.52, -4.66, 40.33], [-1.55, 2.98, 39.4], [-5.69, -2.27, 38.46], [-6.52, -4.66, 37.53], [-1.56, 2.99, 36.64], [-5.7, -2.28, 35.72], [-6.5, -4.69, 34.85], [-1.57, 2.96, 33.87], [-5.68, -2.28, 32.99], [-6.59, -4.6, 32.26], [-3.21, 4.89, 43.77], [-4.03, 2.5, 43.17], [-5.69, 4.42, 42.33], [-3.2, 4.89, 41.09], [-4.03, 2.51, 40.33], [-5.69, 4.42, 39.4], [-3.21, 4.9, 38.46], [-4.03, 2.51, 37.53], [-5.7, 4.42, 36.58], [-3.22, 4.89, 35.72], [-4.08, 2.49, 34.86], [-5.74, 4.29, 33.68], [-3.25, 4.88, 32.99], [-3.96, 2.47, 32.27]], "relaxed_positions_A": [[-3.31, -1.91, 6.63], [-4.96, -0.96, 8.28], [-3.31, -1.91, 9.93], [-4.96, -0.96, 13.22], [-3.31, -1.91, 14.88], [-4.96, -0.96, 16.54], [-3.31, -1.91, 19.78], [-4.96, -0.96, 21.44], [-3.31, -1.91, 23.1], [-4.95, -0.94, 26.33], [-3.29, -1.9, 27.97], [-4.93, -0.95, 29.65], [-4.96, 0.96, 6.63], [-6.62, 1.91, 8.28], [-4.96, 0.95, 9.93], [-6.62, 1.91, 13.22], [-4.96, 0.96, 14.88], [-6.62, 1.91, 16.54], [-4.96, 0.96, 19.78], [-6.62, 1.91, 21.44], [-4.96, 0.96, 23.1], [-6.6, 1.93, 26.33], [-4.95, 0.97, 27.99], [-6.59, 1.93, 29.64], [-1.65, 0.96, 6.63], [-3.31, 1.91, 8.28], [-1.65, 0.95, 9.93], [-3.31, 1.91, 13.22], [-1.66, 0.96, 14.88], [-3.31, 1.91, 16.54], [-1.66, 0.96, 19.78], [-3.31, 1.91, 21.44], [-1.66, 0.96, 23.1], [-3.29, 1.93, 26.34], [-1.64, 0.97, 27.99], [-3.3, 1.94, 29.65], [-3.31, 3.82, 6.63], [-4.96, 4.78, 8.28], [-3.31, 3.82, 9.93], [-4.96, 4.78, 13.22], [-3.31, 3.82, 14.88], [-4.96, 4.78, 16.54], [-3.31, 3.82, 19.78], [-4.96, 4.78, 21.44], [-3.31, 3.82, 23.1], [-4.94, 4.79, 26.32], [-3.29, 3.85, 27.99], [-4.94, 4.81, 29.65], [-6.62, 3.82, 6.63], [-6.62, -3.82, 8.28], [-6.62, 3.82, 9.93], [-6.62, -3.82, 13.22], [-6.62, 3.82, 14.88], [-6.62, -3.82, 16.54], [-6.62, 3.82, 19.78], [-6.62, -3.82, 21.44], [-6.62, 3.82, 23.1], [-6.6, -3.81, 26.34], [-6.59, 3.84, 27.98], [-6.59, -3.82, 29.65], [-6.62, -1.91, 6.63], [-1.65, 4.78, 8.28], [-6.62, -1.91, 9.93], [-1.66, 4.78, 13.22], [-6.62, -1.91, 14.88], [-1.66, 4.78, 16.54], [-6.62, -1.91, 19.78], [-1.66, 4.78, 21.44], [-6.62, -1.91, 23.1], [-1.63, 4.8, 26.34], [-6.59, -1.89, 27.99], [-1.61, 4.81, 29.66], [-1.65, 6.69, 6.63], [-1.65, -0.96, 8.28], [-1.65, 6.69, 9.93], [-1.66, -0.96, 13.22], [-1.66, 6.69, 14.88], [-1.66, -0.96, 16.54], [-1.66, 6.69, 19.78], [-1.66, -0.96, 21.44], [-1.66, 6.69, 23.1], [-1.63, -0.93, 26.33], [-1.63, 6.71, 27.99], [-1.65, -0.94, 29.65], [-6.55, 1.96, 43.81], [-7.38, -0.42, 43.21], [-2.41, 7.22, 42.37], [-6.55, 1.96, 41.13], [-7.38, -0.42, 40.38], [-2.41, 7.22, 39.45], [-6.55, 1.97, 38.5], [-7.38, -0.42, 37.58], [-2.41, 7.22, 36.61], [-6.55, 1.99, 35.75], [-7.36, -0.36, 34.92], [-2.28, 7.32, 33.77], [-6.52, 2.05, 32.46], [-7.39, -0.41, 32.3], [-2.42, 0.53, 43.81], [-3.24, -1.86, 43.21], [-4.9, 0.05, 42.37], [-2.41, 0.53, 41.13], [-3.24, -1.86, 40.38], [-4.9, 0.05, 39.45], [-2.42, 0.53, 38.5], [-3.24, -1.86, 37.58], [-4.9, 0.06, 36.61], [-2.4, 0.53, 35.73], [-3.23, -1.83, 34.91], [-4.93, 0.2, 33.79], [-2.37, 0.57, 32.97], [-3.2, -1.79, 32.34], [-5.73, -2.34, 43.81], [-6.55, -4.72, 43.21], [-1.59, 2.92, 42.37], [-5.72, -2.34, 41.13], [-6.55, -4.72, 40.38], [-1.59, 2.92, 39.45], [-5.73, -2.33, 38.5], [-6.55, -4.72, 37.58], [-1.59, 2.92, 36.66], [-5.72, -2.32, 35.73], [-6.52, -4.7, 34.9], [-1.55, 3.0, 33.89], [-5.67, -2.23, 32.94], [-6.56, -4.59, 32.29], [-3.24, 4.83, 43.81], [-4.07, 2.44, 43.21], [-5.72, 4.35, 42.37], [-3.24, 4.83, 41.13], [-4.07, 2.44, 40.38], [-5.72, 4.35, 39.45], [-3.24, 4.83, 38.5], [-4.07, 2.44, 37.58], [-5.73, 4.36, 36.62], [-3.24, 4.83, 35.74], [-4.08, 2.47, 34.91], [-5.72, 4.36, 33.77], [-3.23, 4.9, 32.94], [-3.97, 2.49, 32.3]], "largest_force_eV_per_A": 0.012}, "run_times": ["structure search with the learned potential PET-MAD and D3 (140 atoms): 218 s on 16 vCPUs (AMD EPYC).", "r²SCAN+rVV10 potentials and edges of a bulk crystal in our DFT code (6 atoms): 5 s on 16 vCPUs (AMD EPYC).", "HSE06 band edges of a bulk crystal in our DFT code (6 atoms): 9 s on 16 vCPUs (AMD EPYC).", "r²SCAN+rVV10 relaxation of a slab in our DFT code, 5 runs (56 to 140 atoms): 40 to 338 s each on 16 vCPUs (AMD EPYC, Intel Xeon).", "r²SCAN+rVV10 single point of a slab in our DFT code, 5 runs (56 to 140 atoms): 64 to 489 s each on 16 vCPUs (AMD EPYC)."]}